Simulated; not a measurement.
{"formula": "Cu2At3", "space_group": "Imm2", "property": "plasma frequency and Fermi velocity", "method": {"name": "r²SCAN+rVV10", "program": "The DFT code and BoltzTraP2 26.3.1", "known_error": "In our tests on 28 metals, its plasma frequencies missed the measured ones by 13% in the median and were mostly too high, most of all in the magnets Fe and FeSn, at 1.7 and 2.6 times the measured."}, "notes": ["BoltzTraP2 interpolated the bands from 210 irreducible k-points. The sums over the Fermi surface are at 300 K, without spin–orbit coupling. The plasma frequency is Drude's, unscreened. All electrons are taken to have one mean free path λ, which isn't calculated. Correlations that make electrons heavier are left out.", "The remaining notes are on the crystal's structure and ground state.", "Nearly all the compounds of At from which the hull is built are copies of like elements' compounds, so a missing competing phase is likelier than usual.", "Spin–orbit coupling, left out unless a result names it, is strong in At. In our r²SCAN tests it raised four astatides' formation energies by 0.2 eV per At atom, lowered KAtF₄'s by as much, and narrowed the astatides' gaps by up to 0.9 eV."], "caution": "The crystal's structure or ground state is in some doubt; see the notes after the results.", "values": {"plasma_frequency_eV": 2.76, "rms_fermi_velocity_1e5_m_per_s": 3.61, "resistivity_times_mean_free_path_1e-16_ohm_m2": 24.6, "lowest_plasma_frequency_eV": 2.71, "highest_plasma_frequency_eV": 2.83, "resistivity_times_mean_free_path_along_best_axis_1e-16_ohm_m2": 23.4, "resistivity_times_mean_free_path_along_worst_axis_1e-16_ohm_m2": 26.9}, "structure": {"cell": {"a": 4.197, "b": 12.74, "c": 6.08}, "sites": [["Cu", "4d", 0, 0.1636, 0], ["At", "2a", 0, 0, 0.2602], ["At", "4d", 0, 0.3409, 0.2304]], "relaxed_in": "r²SCAN+rVV10", "starting_structure": "a guess, made by putting other elements into another crystal's structure, with its cell estimated from like compounds, by learned potentials and a fit to DFT's volumes"}, "ground_state": {"method": "r²SCAN+rVV10", "program": "dft", "energy_above_hull_meV_per_atom": 5, "magnetic_order": "none"}, "notes_on_the_results": {"notes": ["The plasma frequency is 2.83 eV along a, 2.73 along c and 2.71 along b, with a root mean square of 2.76. On their own k-mesh, these sums have 0.73 states per eV and atom at the Fermi level.", "The resistivity times λ is 23.4 × 10⁻¹⁶ Ω m² along c, 23.7 along a and 26.9 along b, with a harmonic mean of 24.6.", "The remaining notes are on the crystal's structure and ground state.", "An estimate puts this formula's other structure higher. It rests on a stored DFT result in the DFT code's r²SCAN, shifted by a fit to the scale of the DFT code's r²SCAN+rVV10. Only the shift depends on a structure that a learned potential relaxed.", "Spin–orbit coupling takes the ground state's density of states at the Fermi level from 0.73 to 0.50 per eV per atom. So large a change may come from a sharp peak, and is then unreliable."]}, "run_times": {"this_property": ["r²SCAN+rVV10 single point with band energies (5 atoms, 320 k-points, bands at 93 k-points): 89 s on 4 vCPUs (Intel Xeon).", "r²SCAN+rVV10 single point with band energies, 2 runs (5 atoms, 320 k-points): 31 s (bands at 320 k-points) and 43 s (bands at 210 k-points) on 16 vCPUs (Intel Xeon).", "BoltzTraP2, band interpolation and Boltzmann transport, 2 runs (5 atoms, 4 bands): 2 s (93 irreducible k-points) and 2 s (210 irreducible k-points) on 4 vCPUs (AMD EPYC).", "Together these used 26 vCPU-minutes."]}}